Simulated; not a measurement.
{"formula": "OsP3O9", "space_group": "P-1", "property": "Bader charges", "method": {"name": "r²SCAN, with Bader's analysis of the density", "program": "our DFT code", "known_error": "In our tests on over 100 crystals, our DFT code's and VASP's mean charges of an element differed by 0.01 e in the median, and by about 0.3 e at most, in perchlorates, where our DFT code's match a calculation with all the electrons."}, "notes": ["Sites are numbered by element in the order of the structure's list, and are given only where an element's atoms differ by 0.05 e or more.", "A Bader charge is not an oxidation state: in a salt it's usually smaller, and in an alloy it also counts how the atoms share the space.", "Our own script averages the atoms' charges, and gives any maximum of the density on a bond between two like atoms of a non-metal or metalloid to those atoms.", "The values leave out spin–orbit coupling.", "The remaining notes are on the crystal's structure and ground state.", "The magnetic orders were compared without spin–orbit coupling, which is strong on Os, and can change which is lowest.", "r²SCAN can choose the wrong magnetic order, or give one to a crystal that really has none."], "caution": "The crystal's structure or ground state is in some doubt; see the notes after the results.", "values": {"mean_charges_e": {"Os": 1.79, "P": 3.88, "O": -1.49}, "charges_of_unlike_sites_e": {"O1": -1.43, "O2": -1.44, "O3": -1.43, "O4": -1.44, "O5": -1.45, "O6": -1.45, "O7": -1.59, "O8": -1.59, "O9": -1.59}, "mean_basin_volumes_Å3": {"Os": 13.5, "P": 2.9, "O": 15.7}}, "structure": {"cell": {"a": 5.046, "b": 7.035, "c": 10.452, "alpha": 98.95, "beta": 92.19, "gamma": 91.89}, "sites": [["Os", "1a", 0, 0, 0], ["Os", "1g", 0, 0.5, 0.5], ["P", "2i", 0.2412, 0.3073, 0.2306], ["P", "2i", 0.4727, 0.0505, 0.8214], ["P", "2i", 0.4978, 0.3342, 0.6415], ["O", "2i", 0.0869, 0.2676, 0.1031], ["O", "2i", 0.0918, 0.2931, 0.35], ["O", "2i", 0.1828, 0.0781, 0.8436], ["O", "2i", 0.204, 0.3597, 0.627], ["O", "2i", 0.3348, 0.8727, 0.0697], ["O", "2i", 0.3406, 0.6652, 0.4748], ["O", "2i", 0.3827, 0.5134, 0.2381], ["O", "2i", 0.4614, 0.8621, 0.306], ["O", "2i", 0.4882, 0.1716, 0.2286]], "relaxed_in": "r²SCAN", "starting_structure": "a guess, made by putting other elements into another crystal's structure, and relaxing or resizing it with learned potentials"}, "ground_state": {"method": "r²SCAN", "program": "our DFT code", "energy_above_hull_meV_per_atom": 18, "magnetic_order": "ferrimagnetic"}, "notes_on_the_results": {"notes": ["The basins leave out 10% of the cell, where the density is under 0.001 electrons per bohr³.", "The remaining notes are on the crystal's structure and ground state.", "Its opposed Os moments are equal, as in an antiferromagnet, and it counts as ferrimagnetic only because no symmetry relates their sites.", "Without a U, the gap in r²SCAN of a compound with moments on an open d shell can be several times too narrow."]}, "run_times": {"this_property": ["Our DFT code, r²SCAN single point with Bader charges (26 atoms, 120 k-points, spin-polarised): 2.5 min on 16 vCPUs (Intel Xeon)."]}}